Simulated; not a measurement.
{"material": "Fm-3m Pd(110) on F-43m BP(110)", "family": "metals on semiconductors and insulators", "design": {"substrate": "BP", "film": "Pd", "fit": 1}, "method": "One abrupt interface between two stoichiometric slabs in vacuum, at 0 K, with the film strained to the substrate. Indices are on the axes of each space group's standard setting. Each crystal was relaxed beforehand in r²SCAN+rVV10 in VASP. The learned potential PET-MAD ranked its faces and endings, and with D3 chose the arrangement, and but for magnetic metals and some other magnets set the film's thinning and inner displacements and each slab's far face, which DFT holds as they are. r²SCAN+rVV10 in our DFT code (PAW, 480 eV, dipole correction) relaxed up to 6 Å on each side of the interface, and the same atoms of each slab alone, for up to three pairs of endings. The values are those of the pair with the highest work of separation less the cost of its two cuts, which is the potential's less what the bare slabs gain in DFT. Band edges are those of the unstrained bulk crystals in HSE06, plus any spin–orbit shift from r²SCAN in VASP, lined up by the atoms' potentials in each slab's middle, and followed to the interface along any field there.", "check_against_measurements": {"summary": "The barriers were compared with published measurements on 249 pairs, whatever face was measured and with a pair's two barriers related by its measured gap, and were 0.45 eV off for electrons and 0.53 for holes (root mean square), with the largest misses on wide gaps. Their differences between two substrates under one metal beat predicting none, though for electrons only narrowly without the gaps of over 5 eV, but those between two metals on one substrate didn't: they were 0.44 eV off against 0.38, though 70% of those measured at 0.2 eV or more had the right sign. The works were compared with those of 62 pairs, mostly from liquid drops on ceramics or glass and then raised by 28% (the median by which the solid metals' calculated surface energies exceed their liquids' measured surface tensions), and were 0.76 J/m² too high on average, most of all on nitrides, SiC and diamond, and their differences were worse than predicting none (1.04 against 0.54 J/m²). The dipole is unchecked. Where two metals' barriers were calculated to differ by 0.65 eV or more, the measured difference was typically a third of that, so a ranking of metals is the calculation's, and may not hold in real contacts. The 25 electron barriers that were calculated at 0.6 eV or less, with 1.5 eV or more for holes, were 0.5 eV too low on average. About a fifth of the library was added after this comparison: most of its magnets, ordered alloys and semimetals, every crystal of over 24 atoms, and those with Pr, Nd or a noble gas. Eleven electron barriers with those metals, seven of them Cr's, were then 0.77 eV off, or 0.43 without Cr on BN, which was 2.2 eV too low. Three more were stopped unfinished.", "properties": {"electron barrier": {"bar": "missed, with an error in a change of substrate of 0.63 eV, against a bar of 0.40 and 1.31 for predicting no change", "least_change_taken_as_resolved": "0.65 eV"}, "hole barrier": {"bar": "missed, with an error in a change of substrate of 0.80 eV, against a bar of 0.40 and 1.71 for predicting no change", "least_change_taken_as_resolved": "0.8 eV"}}, "failed": {"a barrier's change between two metals on one substrate": "an error of 0.44 eV, against a bar of 0.40 and 0.38 for predicting no change", "work of separation": "an error in a change of 1.04 J/m², against a bar of 0.45 and 0.54 for predicting no change"}}, "known_limit": "Against measurements of liquid metals on crystals with a gap, this method's works of separation did worse than predicting no change. They are those of ideal, clean faces, and can be many times the measured ones, above all on diamond, SiC and nitrides. Our DFT code often warns that a k-mesh, which is shifted off Γ, lacks the crystal's symmetry. For 107 bulk crystals with that warning, the HSE06 gaps were within 0.1 eV of VASP's. Its effect on the slabs is untested.", "warnings": ["Nothing tests how far the two crystals would react in time, or whether this interface could be grown. Other faces, endings or oxygen contents can give very different values."], "substrate": {"formula": "BP", "space_group": "F-43m", "lattice_lengths_A": [4.527, 4.527, 4.527], "face": "(110)", "cells_in_the_ending": 1, "outer_planes_before_relaxing": "BP, BP at 1.6 Å", "on_the_relaxed_bare_face": "each element's outermost atom lies at a depth of 0.0 Å for P and 0.5 Å for B", "hse06_gap_eV": 1.95, "r2scan_rvv10_gap_without_spin_orbit_coupling_eV": 1.38, "spin_orbit_coupling_included": false, "bare_ionisation_energy_eV": 6.09, "bare_electron_affinity_eV": 4.14}, "film": {"formula": "Pd", "space_group": "Fm-3m", "lattice_lengths_A": [3.897, 3.897, 3.897], "face": "(110)", "cells_in_the_ending": 1, "outer_planes_before_relaxing": "Pd, Pd at 1.4 Å, Pd at 2.8 Å", "note": "The lattice lengths are the unstrained crystal's, and the bare levels the strained film's.", "bare_work_function_eV": 4.83}, "fit": "4 cells of Pd(110) on 3 of BP(110), with [1-10] along [1-1-2], in 43.5 Å² and 120 atoms; the film is strained by +0.6% and +0.6% in the plane and −0.4% along its normal", "values": {"electron_barrier_eV": 1.29, "hole_barrier_eV": 0.66, "work_of_separation_J_per_m2": 3.0, "shortest_distance_across_A": 2.1, "interface_dipole_eV": -0.59}, "standard_errors": {}, "definitions": {"electron_barrier_eV": "The substrate's conduction edge less the Fermi level.", "hole_barrier_eV": "The Fermi level less the substrate's valence edge.", "work_of_separation_J_per_m2": "The energy to part the interface into two relaxed slabs, with the film still strained.", "shortest_distance_across_A": "The shortest distance between an atom of the substrate and one of the film.", "interface_dipole_eV": "How far joining raises the film's levels against the substrate's, from where a common vacuum level puts them."}, "search": ["the learned potential PET-MAD, with D3's dispersion, relaxed 32 placings, and has a work of separation of 3.07 J/m² for this one", "BP ends, before relaxing and in one cell of its face, in BP, BP at 1.6 Å"], "other_endings": [], "bonding": "shortest distance across 2.10 Å (Pd–B, the film's atom first); contacts within 1.17 times their covalent radii and 0.7 Å of both atoms' shortest: Pd–B 9.2 per nm² at 2.10–2.27 Å, Pd–P 9.2 per nm² at 2.21–2.41 Å", "structure": {"cell_A": [[3.201, 4.527, 0.0], [-6.402, 4.527, 0.0], [0.0, 0.0, 48.0]], "symbols": "B P B P B P B P B P B P B P B P B P B P B P B P B P B P B P B P B P B P B P B P B P B P B P B P B P B P B P B P B P B P B P B P B P B P B P B P B P B P B P B P B P B P Pd Pd Pd Pd Pd Pd Pd Pd Pd Pd Pd Pd Pd Pd Pd Pd Pd Pd Pd Pd Pd Pd Pd Pd Pd Pd Pd Pd Pd Pd Pd Pd Pd Pd Pd Pd", "substrate_atoms": 84, "positions_from_the_learned_potential_A": [[-1.6, 6.56, 7.72], [-3.2, 5.61, 7.25], [-3.2, 4.53, 8.97], [-4.8, 3.43, 8.99], [-1.6, 6.79, 10.6], [-3.2, 5.66, 10.59], [-3.2, 4.53, 12.2], [-1.6, 7.92, 12.2], [-1.6, 6.79, 13.8], [-3.2, 5.66, 13.8], [-3.2, 4.53, 15.4], [-4.8, 3.4, 15.4], [-1.6, 6.79, 17.0], [-3.2, 5.66, 17.0], [-3.2, 4.53, 18.6], [-4.8, 3.4, 18.6], [-1.6, 6.79, 20.2], [-3.2, 5.66, 20.2], [-3.2, 4.53, 21.8], [-4.8, 3.4, 21.8], [-1.6, 6.79, 23.39], [-3.2, 5.66, 23.4], [-3.21, 4.54, 25.01], [-4.8, 3.4, 24.99], [-1.6, 6.79, 26.56], [-3.22, 5.71, 26.61], [-3.2, 4.4, 27.99], [-1.53, 7.82, 28.24], [-4.8, 6.56, 7.72], [0.0, 1.09, 7.25], [0.0, 0.0, 8.97], [1.6, 3.43, 8.99], [-4.8, 6.79, 10.6], [0.0, 1.13, 10.59], [0.0, 0.0, 12.2], [1.6, 3.4, 12.2], [1.6, 2.26, 13.8], [-0.0, 1.13, 13.8], [0.0, 0.0, 15.4], [1.6, 3.4, 15.4], [1.6, 2.26, 17.0], [-0.0, 1.13, 17.0], [0.0, 0.0, 18.6], [1.6, 3.4, 18.6], [1.6, 2.26, 20.2], [-0.0, 1.13, 20.2], [0.0, 0.0, 21.8], [1.6, 3.4, 21.8], [-4.8, 6.79, 23.4], [-0.0, 1.13, 23.41], [-3.2, 9.04, 25.0], [1.59, 3.4, 25.0], [1.58, 2.28, 26.6], [0.01, 1.07, 26.64], [-6.26, 4.52, 28.28], [1.41, 3.37, 28.25], [-1.6, 2.03, 7.72], [0.0, 5.61, 7.25], [0.0, 4.53, 8.97], [-1.6, 3.43, 8.99], [-1.6, 2.26, 10.6], [0.0, 5.66, 10.59], [-0.0, 4.53, 12.2], [-1.6, 3.4, 12.2], [-1.6, 2.26, 13.8], [-0.0, 5.66, 13.8], [-0.0, 4.53, 15.4], [-1.6, 3.4, 15.4], [-1.6, 2.26, 17.0], [-0.0, 5.66, 17.0], [-0.0, 4.53, 18.6], [-1.6, 3.4, 18.6], [-1.6, 2.26, 20.2], [-0.0, 5.66, 20.2], [-0.0, 4.53, 21.8], [-1.6, 3.4, 21.8], [-1.6, 2.26, 23.4], [-0.0, 5.66, 23.39], [0.0, 4.53, 24.98], [-1.59, 3.39, 25.0], [-1.57, 2.2, 26.58], [-0.0, 5.68, 26.56], [-0.08, 4.61, 28.13], [-1.58, 3.46, 28.03], [-0.82, 6.15, 40.75], [-1.62, 1.62, 39.49], [-0.82, 6.15, 38.09], [-1.63, 1.62, 36.72], [-0.83, 6.15, 35.39], [-1.63, 1.63, 34.02], [-0.82, 6.14, 32.62], [-1.63, 1.65, 31.27], [-0.81, 6.07, 29.73], [2.38, 3.88, 40.75], [-4.83, 3.89, 39.49], [2.38, 3.89, 38.09], [-4.83, 3.89, 36.72], [2.37, 3.89, 35.39], [-4.83, 3.88, 34.02], [2.37, 3.89, 32.71], [-4.81, 3.87, 31.31], [2.45, 3.94, 30.11], [-2.42, 3.88, 40.75], [-0.02, 3.89, 39.49], [-2.43, 3.89, 38.09], [-0.03, 3.89, 36.72], [-2.43, 3.89, 35.39], [-0.03, 3.88, 34.01], [-2.42, 3.89, 32.68], [-0.03, 3.9, 31.24], [-2.5, 3.89, 30.02], [0.78, 1.62, 40.75], [-3.22, 6.15, 39.49], [0.78, 1.63, 38.09], [-3.23, 6.15, 36.72], [0.77, 1.62, 35.39], [-3.23, 6.15, 34.01], [0.77, 1.63, 32.62], [-3.22, 6.14, 31.28], [0.8, 1.64, 29.74]], "relaxed_positions_A": [[-1.6, 6.56, 7.72], [-3.2, 5.61, 7.25], [-3.2, 4.53, 8.97], [-4.8, 3.43, 8.99], [-1.6, 6.79, 10.6], [-3.2, 5.66, 10.59], [-3.2, 4.53, 12.2], [-1.6, 7.92, 12.2], [-1.6, 6.79, 13.8], [-3.2, 5.66, 13.8], [-3.2, 4.53, 15.4], [-4.8, 3.4, 15.4], [-1.6, 6.79, 17.0], [-3.2, 5.66, 17.0], [-3.2, 4.53, 18.6], [-4.8, 3.4, 18.6], [-1.6, 6.79, 20.2], [-3.2, 5.66, 20.2], [-3.2, 4.53, 21.8], [-4.8, 3.4, 21.8], [-1.6, 6.79, 23.4], [-3.2, 5.66, 23.41], [-3.21, 4.54, 25.02], [-4.8, 3.4, 25.0], [-1.61, 6.79, 26.57], [-3.23, 5.72, 26.63], [-3.19, 4.42, 28.0], [-1.5, 7.82, 28.24], [-4.8, 6.56, 7.72], [0.0, 1.09, 7.25], [0.0, 0.0, 8.97], [1.6, 3.43, 8.99], [-4.8, 6.79, 10.6], [0.0, 1.13, 10.59], [0.0, 0.0, 12.2], [1.6, 3.4, 12.2], [1.6, 2.26, 13.8], [0.0, 1.13, 13.8], [0.0, 0.0, 15.4], [1.6, 3.4, 15.4], [1.6, 2.26, 17.0], [0.0, 1.13, 17.0], [0.0, 0.0, 18.6], [1.6, 3.4, 18.6], [1.6, 2.26, 20.2], [0.0, 1.13, 20.2], [0.0, 0.0, 21.8], [1.6, 3.4, 21.8], [-4.8, 6.79, 23.4], [-0.0, 1.13, 23.41], [-3.2, 9.04, 25.0], [1.59, 3.4, 25.0], [1.57, 2.3, 26.6], [0.02, 1.06, 26.64], [-6.08, 4.66, 28.36], [1.25, 3.25, 28.3], [-1.6, 2.03, 7.72], [0.0, 5.61, 7.25], [0.0, 4.53, 8.97], [-1.6, 3.43, 8.99], [-1.6, 2.26, 10.6], [0.0, 5.66, 10.59], [0.0, 4.53, 12.2], [-1.6, 3.4, 12.2], [-1.6, 2.26, 13.8], [0.0, 5.66, 13.8], [0.0, 4.53, 15.4], [-1.6, 3.4, 15.4], [-1.6, 2.26, 17.0], [0.0, 5.66, 17.0], [0.0, 4.53, 18.6], [-1.6, 3.4, 18.6], [-1.6, 2.26, 20.2], [0.0, 5.66, 20.2], [0.0, 4.53, 21.8], [-1.6, 3.4, 21.8], [-1.6, 2.26, 23.4], [-0.01, 5.66, 23.39], [-0.01, 4.52, 24.99], [-1.6, 3.39, 25.01], [-1.58, 2.17, 26.58], [-0.02, 5.67, 26.57], [-0.1, 4.59, 28.14], [-1.6, 3.44, 28.02], [-0.8, 6.14, 40.76], [-1.6, 1.62, 39.51], [-0.8, 6.15, 38.1], [-1.6, 1.62, 36.74], [-0.81, 6.14, 35.4], [-1.6, 1.62, 34.02], [-0.79, 6.14, 32.64], [-1.61, 1.64, 31.27], [-0.8, 6.07, 29.73], [2.4, 3.88, 40.76], [-4.8, 3.88, 39.51], [2.4, 3.88, 38.1], [-4.81, 3.88, 36.74], [2.39, 3.88, 35.4], [-4.81, 3.88, 34.03], [2.39, 3.9, 32.67], [-4.8, 3.86, 31.31], [2.47, 3.91, 30.01], [-2.4, 3.88, 40.76], [-0.0, 3.88, 39.51], [-2.4, 3.88, 38.1], [-0.0, 3.88, 36.74], [-2.41, 3.88, 35.4], [-0.0, 3.88, 34.02], [-2.4, 3.89, 32.7], [-0.02, 3.92, 31.25], [-2.47, 3.89, 30.02], [0.8, 1.62, 40.76], [-3.2, 6.14, 39.51], [0.8, 1.62, 38.1], [-3.21, 6.14, 36.74], [0.79, 1.62, 35.4], [-3.21, 6.15, 34.02], [0.79, 1.63, 32.63], [-3.2, 6.14, 31.3], [0.81, 1.61, 29.84]], "largest_force_eV_per_A": 0.019}, "run_times": ["structure search with the learned potential PET-MAD and D3 (120 atoms): 379 s on 16 vCPUs (AMD EPYC).", "r²SCAN+rVV10 potentials and edges of a bulk crystal in our DFT code (2 atoms): 6 s on 16 vCPUs (Intel Xeon).", "HSE06 band edges of a bulk crystal in our DFT code (2 atoms): 7 s on 16 vCPUs (Intel Xeon).", "r²SCAN+rVV10 relaxation of a slab in our DFT code, 3 runs (36 to 120 atoms): 41 to 214 s each on 16 vCPUs (AMD EPYC).", "r²SCAN+rVV10 single point of a slab in our DFT code, 3 runs (36 to 120 atoms): 45 to 241 s each on 16 vCPUs (AMD EPYC)."]}